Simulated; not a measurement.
{"reaction": "Rh(acac)(cod) + OH → Rh(cyclo[CH2CH2CHCHCH2CHCHCH])(acac) + H2O", "what": "Abstraction in the gas: OH takes H from C.", "abbreviations": {"acac": "acetylacetonate, C5H7O2", "cod": "1,5-cyclooctadiene, C8H12"}, "about": "One reaction of two uncharged molecules in the gas. The first is a precursor for atomic layer or chemical vapour deposition, a fragment of one or the product of its earlier exchanges, and the other a co-reactant, etchant, by-product or radical that it may meet. Such reactions run where doses overlap, and are only analogues of those on a surface. The reaction was listed by rule, so the same pair may react faster in another way, and its molecules may never have been made. Each is taken as a monomer, though some, such as BH3 and many of Al's, dimerise. Formulas show which atoms are joined, and no multiple bonds.", "method": {"program": "PySCF 2.15.1, in Gaussian basis sets with density fitting. Elements beyond Kr have scalar-relativistic core potentials, and lighter ones no relativity.", "search": "The learned potential OrbMol-v2 searched each molecule's shapes, conformers and spins. It sought the path from random guesses with the bonds half made, and by drawing the free molecules together, and followed each saddle down on both sides. Isomers of one complex are taken to interconvert freely.", "structures": "The lowest few forms of each molecule and the lowest path's saddles were relaxed in ωB97X-D3(BJ), in def2-TZVP with def2-SVP on C and H. So were that path's intermediates, and the reactants' complex and the deepest one where the potential binds them by over 34 kJ/mol, in one whole spin. That functional also gave the harmonic vibrations (by finite differences), the dipoles, the Mayer bond orders and the Hirshfeld charges, whose free atoms are spherical, spin-restricted Hartree–Fock ones.", "energies": "Single points on those structures in def2-TZVPD, with no counterpoise correction. ωB97M-V is the main method, and each molecule has the spin that is lowest in it. Open shells are unrestricted, and so is a singlet saddle, pair's complex or molecule with a partly filled d shell, where ωB97X-D3(BJ) finds that lower. Those states were tested for stability only in that functional, from which the others start. The d⁰ molecules of Cr, Ru and Os were tested too, unless a doubt says otherwise, but are taken as open shells only where all four functionals prefer that by 8 kJ/mol or more, since exact exchange favours it. Other singlet molecules are restricted and untested. r²SCAN has no exact exchange, and usually puts barriers too low. Spin–orbit coupling is left out, but for the levels of free O, OH and halogen atoms, which are from separate first-order PBE0 runs in our DFT code.", "thermal_terms": "Ideal gases at 1 bar, of rigid rotors with unscaled harmonic vibrations, each in one conformer. The entropy of modes under about 100 cm⁻¹ is damped by Grimme's formula. All the methods share these terms.", "rates": "Transition-state theory from the free reactants over each saddle, with Eckart's tunnelling. That is in series with their meeting, as hard spheres 5 Å across, and with the products' parting, by detailed balance with such a meeting (or for a single product, with its falling apart at kT/h). They're forward rates, in the limit of high pressure, with any complex in a steady state. An error of 10 kJ/mol changes one eightfold at 300 °C. The shared entropies' error can be tenfold too, and isn't in the spread."}, "known_errors": ["Against measurements on small molecules, ωB97M-V missed three of our five marks. Its reaction enthalpies are off by 7 kJ/mol on average (8%) in 27 cases with no transition metal, which passed, and by 20 (24%) in 14 with one, which missed. Its 16 rates of abstraction are off threefold on average, which passed. Its 12 other rates are off twentyfold, and their changes between like cases by 106%, which missed. The worst are its only two of transition metals: Ti(NMe2)4 with NH3 is ten million times too slow, for no known reason, and Fe(CO)4 with H2, which changes spin, 20,000 times too fast. Its 20 activation energies are off by 7 kJ/mol (42%), which missed. In that order CCSD(T), which lacks that Ti case, is off by 6%, 16%, elevenfold, eightfold and 21%. Four more cases have no calculated rate. Nearly all the rates are of silanes and germanes, and none is of Mo, W, Ru, Rh or Ir, nor of an exchange between centres, a silylation, an addition to an oxo or a transfer of O.", "In 47 random cases with a rate, most of them small, a separate search from other random starts gave one over ten times higher in 1 (2%), by 300,000 times, and over ten times lower in 2.", "DFT refines only the potential's lowest saddle for a stage, unless that fails. "], "molecules": {"Rh(acac)(cod)": {"spin": "singlet", "reacting_bonds": ["C–H 1.11 Å, order 0.94"], "charges_e": ["Rh +0.34", "C -0.07"], "dipole_D": 0.47, "symmetry_number": 2}, "OH": {"spin": "doublet", "dipole_D": 1.75, "symmetry_number": 1}, "Rh(cyclo[CH2CH2CHCHCH2CHCHCH])(acac)": {"spin": "doublet", "charges_e": ["Rh +0.35"], "dipole_D": 0.64, "symmetry_number": 1}, "H2O": {"spin": "singlet", "reacting_bonds": ["O–H 0.96 Å, order 1.00"], "dipole_D": 2.05, "symmetry_number": 2}}, "reaction_enthalpy_at_298_K_kJ_mol": {"ωB97M-V": -120.4, "PW6B95-D3(BJ)": -126.1, "PBE0-D3(BJ)": -120.3, "r²SCAN-D4": -125.5, "range": "5.8 kJ/mol, 5% of their mean size", "signs": "agree"}, "of_which_zero_point_kJ_mol": -3.3, "reaction_entropy_at_298_K_J_mol_K": 23.0, "ωB97M-V_reaction_free_energy_at_1_bar_kJ_mol": {"100 °C": -129.0, "200 °C": -131.3, "300 °C": -133.7, "400 °C": -136.1}, "paths": [{"whole_spin": "doublet", "tries": 224, "path": "The lowest found. A lower one may exist.", "stages": [{"saddle_between": "the reactants' complex and the products' complex, by descents on the potential, whose saddle is like this one", "imaginary_mode_cm-1": "1488i", "enthalpy_over_the_free_reactants_at_298_K_kJ_mol": {"ωB97M-V": -31.6, "PW6B95-D3(BJ)": -29.5, "PBE0-D3(BJ)": -32.8, "r²SCAN-D4": -54.3, "range": "24.8 kJ/mol, 67% of their mean size", "signs": "agree"}, "of_which_zero_point_kJ_mol": -2.0, "entropy_at_298_K_J_mol_K": -147.9, "parting": ["C–H 1.36 Å, order 0.54"], "forming": ["O–H 1.27 Å, order 0.41"], "other_bonds_between_the_two": ["Rh–O 2.21 Å, order 0.56"], "charge_on_the_first_reactants_atoms_e": 0.21, "spin_on_them": 0.87, "structure_Å": "Rh 0.00 0.00 0.00; C 1.11 0.55 -4.14; H 1.02 -0.10 -5.02; H 2.17 0.77 -3.95; H 0.60 1.51 -4.34; C 0.51 -0.07 -2.90; O 0.63 0.64 -1.85; C -0.12 -1.32 -3.00; H -0.10 -1.80 -3.98; C -0.82 -2.00 -1.98; C -1.47 -3.33 -2.30; H -2.53 -3.29 -2.00; H -1.39 -3.59 -3.36; H -0.99 -4.11 -1.69; O -0.98 -1.61 -0.78; C 1.28 1.42 1.01; H 2.10 1.57 0.30; C 0.08 2.03 0.68; H 0.07 2.62 -0.24; C -1.09 2.26 1.61; H -0.95 3.20 2.17; H -1.99 2.40 0.99; C -1.31 1.07 2.56; H -0.71 1.18 3.47; H -2.36 1.07 2.90; C -1.01 -0.28 1.90; H -1.90 -0.88 1.66; C 0.12 -1.04 2.25; H 0.02 -2.14 2.18; C 1.45 -0.59 2.53; H 1.87 -1.05 1.33; H 2.03 -1.16 3.27; C 1.72 0.91 2.39; H 2.81 1.08 2.48; H 1.26 1.53 3.18; O 1.81 -1.25 0.08; H 2.52 -0.80 -0.40"}], "lowest_complexes_found": [{"what": "the reactants' complex", "enthalpy_over_the_free_reactants_at_298_K_kJ_mol": {"ωB97M-V": -137.1, "PW6B95-D3(BJ)": -129.5, "PBE0-D3(BJ)": -127.1, "r²SCAN-D4": -149.9, "range": "22.8 kJ/mol, 17% of their mean size", "signs": "agree"}, "entropy_at_298_K_J_mol_K": -137.2, "parting": ["C–H 1.10 Å, order 0.94"], "forming": ["O–H 3.96 Å, order 0.00"], "other_bonds_between_the_two": ["Rh–O 1.96 Å, order 0.85"], "charge_on_the_first_reactants_atoms_e": 0.33, "spin_on_them": 0.94}, {"what": "the products' complex", "enthalpy_over_the_free_reactants_at_298_K_kJ_mol": {"ωB97M-V": -146.6, "PW6B95-D3(BJ)": -141.5, "PBE0-D3(BJ)": -130.0, "r²SCAN-D4": -122.0, "range": "24.6 kJ/mol, 18% of their mean size", "signs": "agree"}, "entropy_at_298_K_J_mol_K": -102.5, "parting": ["C–H 3.10 Å, order 0.00"], "forming": ["O–H 0.98 Å, order 0.99"], "charge_on_the_first_reactants_atoms_e": 0.18, "spin_on_them": 1.0}]}], "rates": {"°C": [100, 200, 300, 400], "log10_rate_constant_cm3_per_molecule_and_s": {"ωB97M-V": [-9.8, -10.5, -10.9, -11.2], "PW6B95-D3(BJ)": [-10.1, -10.7, -11.1, -11.3], "PBE0-D3(BJ)": [-9.7, -10.4, -10.8, -11.1], "r²SCAN-D4": [-9.3, -9.2, -9.3, -9.6], "range": [0.8, 1.5, 1.8, 1.7]}, "ωB97M-V_log10_chance_per_collision": [-0.6, -1.3, -1.7, -2.1], "ωB97M-V_limited_at_300_°C_by": "a saddle", "ωB97M-V_tunnelling_factor_at_the_highest_saddle": [1.0, 1.0, 1.0, 1.0]}, "doubts": ["Some of these results are doubtful; see the notes after them."], "notes_on_the_results": {"doubts": ["Its highest saddle lies below the free reactants in electronic energy, where transition-state theory overstates the rate. No barrier was sought on the way into the complex before it."]}, "run_times": ["search over shapes, conformers and spins, with the learned potential OrbMol-v2, 2 runs (34 to 35 atoms): 148 to 163 s each on 16 vCPUs (AMD EPYC).", "ωB97X-D3(BJ) relaxations and vibrations, and single points in four functionals, in PySCF, 2 runs (34 to 35 atoms): 6,096 to 9,045 s each on 16 vCPUs (AMD EPYC).", "search over shapes, conformers and spins, with the learned potential OrbMol-v2, 2 runs (2 to 3 atoms): 9 to 13 s each on 4 vCPUs (Intel Xeon).", "ωB97X-D3(BJ) relaxations and vibrations, and single points in four functionals, in PySCF, 2 runs (2 to 3 atoms): 7 to 18 s each on 4 vCPUs (AMD EPYC).", "search for a reaction's path, with the learned potential OrbMol-v2, 2 runs (37 atoms): 1,559 to 1,856 s each on 16 vCPUs (AMD EPYC, Intel Xeon).", "ωB97X-D3(BJ) saddle search and vibrations, and single points in four functionals, in PySCF (37 atoms): 11,225 s on 16 vCPUs (AMD EPYC).", "ωB97X-D3(BJ) relaxation of a complex, its vibrations, and single points in four functionals, in PySCF, 2 runs (37 atoms): 16,591 to 17,055 s each on 16 vCPUs (AMD EPYC)."]}